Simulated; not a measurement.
{"formula": "LiLuF4", "space_group": "I4_1/a", "property": "relaxed structure and ground state", "method": {"name": "B3LYP", "program": "dft", "in_general": "The crystal is relaxed with density functional theory in a plane-wave PAW code, using B3LYP, a hybrid functional that was fitted to molecules, with a fifth of exact exchange, with spin. DFT starts from a learned potential's guess (PET-MAD or PET-OMat) where that lies near the starting structure, and from the starting structure too where the guess goes far. A few collinear magnetic orders are tried wherever a moment survives, and the relaxation keeps the starting symmetry unless such an order lowers it. All this is at 0 K, for perfectly ordered crystals, without zero-point energy, spin–orbit coupling, a Hubbard U or long-range dispersion forces. Here r²SCAN relaxes each crystal first and searches its magnetic orders. B3LYP then relaxes it again on a coarser k-mesh, and its energy is corrected to the usual mesh by the change that r²SCAN shows between the two. In HSE06, where we tested it, that leaves an error of about 2 meV per atom in an insulator, and up to 20 in a metal. Where both functionals give a crystal no moments and a gap of over 0.15 eV, and r²SCAN shows that the coarser mesh displaces its structure, that is corrected in the same way."}, "values": {"volume_Å3_per_atom": 11.82, "density_g_per_cm3": 6.04, "formation_energy_eV_per_atom": -4.04, "band_gap_eV": 10.08, "least_direct_gap_eV": 10.14, "magnetic_order": "none"}, "structure": {"origin_choice": 2, "cell": {"a": 5.164, "c": 10.641}, "sites": [["Li", "4a", 0, 0.25, 0.125], ["Lu", "4b", 0, 0.25, 0.625], ["F", "16f", 0.166, 0.0338, 0.7949]], "relaxed_in": "B3LYP", "starting_structure": "a guess, made by putting other elements into another crystal's structure, and relaxing or resizing it with learned potentials", "before_relaxation": {"space_group": "I4_1/a", "origin_choice": 2, "cell": {"a": 5.132, "c": 10.507}, "sites": [["Li", "4a", 0, 0.25, 0.125], ["Lu", "4b", 0, 0.25, 0.625], ["F", "16f", 0.1673, 0.0328, 0.7937]]}}, "notes_on_the_results": {"notes": ["Relaxed LiLuF₄: space group I4_1/a, 12 atoms in the primitive cell, 11.82 Å³ per atom, 6.04 g/cm³", "Neighbours: Li has 4 F at 1.90 Å [LiF₄ tetrahedron, angles 102 to 127°]. Lu has 8 F (4 at 2.22 and 4 at 2.29 Å) [LuF₈ triangular dodecahedron]. F has 1 Li at 1.90 Å and 2 Lu at 2.22 and 2.29 Å. The shortest Li–Lu distance is 3.65 Å, Li–Li 3.71 Å and Lu–Lu 3.71 Å.", "Formation energy: −4.040 eV per atom, from bcc Li (space group Im-3m), hcp Lu (space group P6_3/mmc, ferromagnetic in the lowest state that our search found in B3LYP, unlike the real metal) and F₂ molecules.", "Magnetism: no moments.", "r²SCAN had relaxed the crystal to 11.43 Å³ per atom.", "Band gap (B3LYP): 10.08 eV, indirect, from a point near k = (0.25, 0.25, 1) to Γ. The least direct gap is 10.14 eV, at Γ. On this structure r²SCAN's gap is 8.01 eV, from a point near k = (0.24, 0.25, 0.77) to Γ, and its least direct gap is 8.06 eV. Here k is in the reciprocal axes of the conventional cell. r²SCAN puts Lu's filled 4f levels above fluorine's 2p band, which can narrow its own gap."]}, "run_times": {"this_calculation": ["The learned potential PET-MAD, first guess at the structure, which DFT may not use (12 atoms): 15 s on 4 vCPUs (Intel Xeon).", "r²SCAN single point, 4 runs (12 atoms): from 5 s (3×3×3 k-mesh) to 24 s (300 k-points) on 4 vCPUs, summing to 58 s.", "r²SCAN relaxation (12 atoms, 75 k-points, 4 steps): 19 s on 4 vCPUs (Intel Xeon).", "B3LYP relaxation (12 atoms, 3×3×3 k-mesh, 6 steps): 25 s on 16 vCPUs (Intel Xeon).", "r²SCAN single point with band energies, 2 runs (12 atoms, 75 k-points): 17 s (bands at 81 k-points) and 17 s (bands at 18 k-points) on 4 vCPUs.", "B3LYP single point with band energies (12 atoms, 32 k-points, bands at 1 k-point): 14 s on 16 vCPUs (Intel Xeon).", "Together these used 19 vCPU-minutes."]}}